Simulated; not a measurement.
{"material": "P-3m1 MgBr₂(0001) on C2/c ZrMo₂O₈(20-1)", "family": "junctions of semiconductors and insulators", "design": {"substrate": "ZrMo2O8", "film": "MgBr2", "fit": 1}, "method": "One abrupt interface between two stoichiometric slabs in vacuum, at 0 K, with the film strained to the substrate. Indices are on the axes of each space group's standard setting. Each crystal was relaxed beforehand in r²SCAN+rVV10 in VASP. The learned potential PET-MAD ranked its faces and endings, and with D3 chose the arrangement, and but for magnetic metals and some other magnets set the film's thinning and inner displacements and each slab's far face, which DFT holds as they are. r²SCAN+rVV10 in our DFT code (PAW, 480 eV, dipole correction) relaxed up to 6 Å on each side of the interface, and the same atoms of each slab alone, for up to three pairs of endings. The values are those of the pair with the highest work of separation less the cost of its two cuts, which is the potential's less what the bare slabs gain in DFT. Band edges are those of the unstrained bulk crystals in HSE06, plus any spin–orbit shift from r²SCAN in VASP, lined up by the atoms' potentials in each slab's middle, and followed to the interface along any field there.", "check_against_measurements": {"summary": "The valence offsets were compared with published measurements on 103 pairs, whatever face was measured, and the conduction offsets on 40, many of them derived from measured gaps. They were 0.91 and 0.93 eV off (root mean square). Half of the valence offsets were within 0.38 eV, but 19 missed by over 1 eV, and the worst by 3.9 eV. Sorted afterwards, those with a face that is said to be made neutral by a partly filled plane, or with a warning of a field, did no better than predicting no change, and those with a gap of over 6 eV were about 1.2 eV off. The work and the dipole are unchecked. About a fifth of the library was added after this comparison: most of its magnets, ordered alloys and semimetals, every crystal of over 24 atoms, and those with Pr, Nd or a noble gas.", "properties": {"valence offset": {"bar": "missed, with a mean error in a change of 0.92 eV, against a bar of 0.35 and 1.76 for predicting no change", "least_change_taken_as_resolved": "0.95 eV"}, "conduction offset": {"bar": "missed, with a mean error in a change of 0.70 eV, against a bar of 0.35 and 1.42 for predicting no change", "least_change_taken_as_resolved": "0.95 eV"}}}, "warnings": ["Nothing tests how far the two crystals would react in time, or whether this interface could be grown. Other faces, endings or oxygen contents can give very different values."], "caution": "Some of these results are doubtful; see the notes after them.", "substrate": {"formula": "ZrMo2O8", "space_group": "C2/c", "lattice_lengths_A": [11.479, 7.852, 7.46], "face": "(20-1)", "cells_in_the_ending": 1, "outer_planes_before_relaxing": "O, O₃ at 0.6 Å, Mo at 0.9 Å, Zr at 1.4 Å (the cut goes through a plane of O₂, and leaves it partly filled, with O)", "on_the_relaxed_bare_face": "each element's outermost atom lies at a depth of 0.0 Å for O, 1.5 Å for Mo and 1.9 Å for Zr", "hse06_gap_eV": 4.33, "r2scan_rvv10_gap_without_spin_orbit_coupling_eV": 3.3, "spin_orbit_coupling_included": true, "bare_ionisation_energy_eV": 9.49, "bare_electron_affinity_eV": 5.16}, "film": {"formula": "MgBr2", "space_group": "P-3m1", "lattice_lengths_A": [3.824, 3.824, 6.25], "face": "(0001)", "cells_in_the_ending": 1, "outer_planes_before_relaxing": "Br, Mg at 1.5 Å, Br at 3.0 Å", "on_the_relaxed_bare_face": "each element's outermost atom lies at a depth of 0.0 Å for Br and 1.5 Å for Mg", "note": "The lattice lengths are the unstrained crystal's, and the bare levels the strained film's.", "hse06_gap_eV": 5.46, "r2scan_rvv10_gap_without_spin_orbit_coupling_eV": 5.14, "spin_orbit_coupling_included": true, "bare_ionisation_energy_eV": 7.88, "bare_electron_affinity_eV": 2.42}, "fit": "4 cells of MgBr₂(0001) on 1 of ZrMo₂O₈(20-1), with [1-210] along [1-12], in 51.4 Å² and 113 atoms; the film is strained by +2.7% and −1.1% in the plane and +0.0% along its normal", "values": {"valence_offset_eV": 1.56, "conduction_offset_eV": 2.69, "work_of_separation_J_per_m2": 0.18, "shortest_distance_across_A": 3.04, "interface_dipole_eV": -0.05, "alignment": "staggered (type II), with the lower conduction edge in ZrMo₂O₈ and the higher valence edge in MgBr₂"}, "standard_errors": {}, "definitions": {"valence_offset_eV": "The film's valence edge less the substrate's.", "conduction_offset_eV": "The film's conduction edge less the substrate's.", "work_of_separation_J_per_m2": "The energy to part the interface into two relaxed slabs, with the film still strained.", "shortest_distance_across_A": "The shortest distance between an atom of the substrate and one of the film.", "interface_dipole_eV": "How far joining raises the film's levels against the substrate's, from where a common vacuum level puts them."}, "search": ["the learned potential PET-MAD, with D3's dispersion, relaxed 32 placings, and has a work of separation of 0.18 J/m² for this one", "ZrMo₂O₈ ends, before relaxing and in one cell of its face, in O, O₃ at 0.6 Å, Mo at 0.9 Å, Zr at 1.4 Å (the cut goes through a plane of O₂, and leaves it partly filled, with O)", "MgBr₂ ends, before relaxing and in one cell of its face, in Br, Mg at 1.5 Å, Br at 3.0 Å"], "other_endings": [], "bonding": "shortest distance across 3.04 Å (Br–O, the film's atom first); contacts within 1.17 times their covalent radii and 0.7 Å of both atoms' shortest: none", "structure": {"cell_A": [[7.635, 0.0, 0.0], [-3.598, 6.735, 0.0], [0.0, 0.0, 51.2]], "symbols": "O O O O Mo Zr Mo O O O O O O O O Mo Zr Mo O O O O O O O O Mo Zr Mo O O O O O O O O Mo Zr Mo O O O O O O O O Mo Zr Mo O O O O O O O O Mo Zr Mo O O O O O O O O Mo Zr Mo O O O O Br Mg Br Br Mg Br Br Mg Br Br Mg Br Br Mg Br Br Mg Br Br Mg Br Br Mg Br Br Mg Br Br Mg Br Br Mg Br Br Mg Br", "substrate_atoms": 77, "positions_from_the_learned_potential_A": [[0.93, 1.63, 6.79], [6.56, 0.33, 8.08], [0.95, 5.08, 7.6], [3.98, 4.65, 7.34], [2.72, 5.35, 8.25], [-0.74, 5.11, 8.69], [0.84, 1.68, 8.46], [-0.65, 3.04, 8.8], [-2.04, 6.69, 9.03], [2.07, 2.8, 8.89], [3.27, 5.14, 9.97], [0.58, 5.87, 9.99], [4.7, 1.84, 10.4], [-1.76, 4.48, 10.46], [-0.06, 1.36, 10.47], [6.16, 2.63, 10.71], [-3.09, 6.2, 11.2], [0.74, 6.07, 11.79], [2.47, 0.01, 11.87], [2.49, 6.57, 12.08], [0.6, 4.53, 12.42], [-1.34, 2.56, 12.48], [4.37, 4.68, 12.65], [2.45, 2.8, 13.16], [0.55, 0.72, 13.2], [4.18, 0.55, 13.36], [2.32, 1.18, 13.59], [6.15, 1.08, 14.0], [4.45, 4.48, 14.42], [3.01, 5.83, 14.65], [4.87, 2.71, 14.8], [-1.82, 5.37, 14.85], [2.54, 1.2, 15.35], [-0.19, 1.96, 15.42], [0.58, 4.54, 15.93], [5.12, 0.46, 15.97], [3.37, 4.07, 16.12], [1.94, 5.43, 16.35], [3.84, 2.09, 16.77], [0.04, 1.99, 17.18], [5.8, 2.62, 17.42], [1.8, 2.45, 17.57], [-0.1, 0.37, 17.61], [2.02, 5.22, 18.12], [3.67, 0.53, 18.18], [-1.84, 5.38, 18.69], [3.89, 3.29, 18.73], [-0.11, 3.13, 18.88], [-1.98, 3.75, 19.12], [1.85, 3.65, 19.53], [3.75, 0.32, 19.95], [2.32, 1.67, 20.18], [0.58, 5.28, 20.33], [5.12, 1.21, 20.37], [-1.77, 3.78, 20.88], [3.1, 4.47, 21.06], [-0.12, 0.38, 21.13], [0.79, 3.02, 21.46], [-0.95, 6.64, 21.66], [1.17, 1.24, 21.75], [-0.51, 4.65, 22.32], [3.22, 4.4, 22.83], [1.43, 5.06, 23.07], [-2.64, 5.01, 23.09], [3.2, 2.75, 23.16], [1.08, 1.0, 23.55], [-0.81, 3.04, 23.57], [5.28, 0.92, 24.6], [-0.57, 5.84, 24.5], [3.19, 5.36, 24.73], [1.3, 6.04, 25.02], [-2.58, 6.22, 24.87], [-0.4, 2.68, 25.29], [-1.63, 3.49, 26.19], [0.17, 0.98, 25.94], [1.0, 3.67, 25.5], [1.23, 6.09, 26.7], [2.25, 5.56, 44.41], [-3.44, 6.68, 42.92], [5.91, 1.08, 41.43], [2.2, 5.59, 38.18], [-3.49, 6.71, 36.69], [5.87, 1.1, 35.2], [2.14, 5.64, 31.93], [0.04, 0.03, 30.42], [5.81, 1.19, 28.99], [4.05, 2.19, 44.41], [-1.64, 3.32, 42.92], [4.11, 4.44, 41.43], [4.0, 2.22, 38.18], [-1.69, 3.35, 36.69], [4.07, 4.47, 35.2], [3.93, 2.27, 31.93], [-1.77, 3.39, 30.46], [4.0, 4.53, 28.92], [-1.57, 5.56, 44.41], [0.37, 6.68, 42.92], [2.09, 1.08, 41.43], [-1.61, 5.59, 38.18], [0.33, 6.71, 36.69], [2.05, 1.1, 35.2], [-1.69, 5.65, 31.94], [3.87, 0.02, 30.42], [2.0, 1.14, 28.93], [0.23, 2.19, 44.41], [2.17, 3.32, 42.92], [0.3, 4.44, 41.43], [0.19, 2.22, 38.18], [2.13, 3.35, 36.69], [0.26, 4.47, 35.2], [0.14, 2.25, 31.96], [2.06, 3.4, 30.44], [0.16, 4.48, 29.01]], "relaxed_positions_A": [[0.93, 1.63, 6.79], [6.56, 0.33, 8.08], [0.95, 5.08, 7.6], [3.98, 4.65, 7.34], [2.72, 5.35, 8.25], [-0.74, 5.11, 8.69], [0.84, 1.68, 8.46], [-0.65, 3.04, 8.8], [-2.04, 6.69, 9.03], [2.07, 2.8, 8.89], [3.27, 5.14, 9.97], [0.58, 5.87, 9.99], [4.7, 1.84, 10.4], [-1.76, 4.48, 10.46], [-0.06, 1.36, 10.47], [6.16, 2.63, 10.71], [-3.09, 6.2, 11.2], [0.74, 6.07, 11.79], [2.47, 0.01, 11.87], [2.49, 6.57, 12.08], [0.6, 4.53, 12.42], [-1.34, 2.56, 12.48], [4.37, 4.68, 12.65], [2.45, 2.8, 13.16], [0.55, 0.72, 13.2], [4.18, 0.55, 13.36], [2.32, 1.18, 13.59], [6.15, 1.08, 14.0], [4.45, 4.48, 14.42], [3.01, 5.83, 14.65], [4.87, 2.71, 14.8], [-1.82, 5.37, 14.85], [2.54, 1.2, 15.35], [-0.19, 1.96, 15.42], [0.58, 4.54, 15.93], [5.12, 0.46, 15.97], [3.37, 4.07, 16.12], [1.94, 5.43, 16.35], [3.84, 2.09, 16.77], [0.04, 1.99, 17.18], [5.8, 2.62, 17.42], [1.8, 2.45, 17.57], [-0.1, 0.37, 17.61], [2.02, 5.22, 18.12], [3.67, 0.53, 18.18], [-1.84, 5.38, 18.69], [3.89, 3.29, 18.73], [-0.11, 3.13, 18.88], [-1.98, 3.75, 19.12], [1.85, 3.65, 19.53], [3.75, 0.32, 19.95], [2.32, 1.67, 20.18], [0.58, 5.28, 20.33], [5.12, 1.21, 20.37], [-1.78, 3.78, 20.88], [3.1, 4.45, 21.06], [-0.11, 0.36, 21.12], [0.77, 3.0, 21.44], [-0.95, 6.63, 21.65], [1.16, 1.23, 21.75], [-0.51, 4.64, 22.32], [3.22, 4.38, 22.82], [1.43, 5.05, 23.06], [-2.65, 4.97, 23.11], [3.16, 2.72, 23.13], [1.06, 0.93, 23.53], [-0.79, 3.02, 23.55], [5.28, 0.92, 24.56], [-0.57, 5.84, 24.47], [3.18, 5.34, 24.71], [1.29, 6.05, 25.0], [-2.58, 6.18, 24.9], [-0.4, 2.69, 25.29], [-1.65, 3.52, 26.13], [0.17, 0.98, 25.91], [0.99, 3.68, 25.48], [1.22, 6.12, 26.68], [2.24, 5.57, 44.41], [-3.45, 6.69, 42.91], [5.9, 1.09, 41.43], [2.2, 5.6, 38.18], [-3.5, 6.72, 36.69], [5.86, 1.11, 35.2], [2.14, 5.63, 31.94], [0.04, 0.03, 30.44], [5.82, 1.19, 28.98], [4.04, 2.2, 44.41], [-1.65, 3.32, 42.91], [4.1, 4.45, 41.43], [3.99, 2.23, 38.18], [-1.7, 3.36, 36.69], [4.06, 4.48, 35.2], [3.93, 2.27, 31.93], [-1.76, 3.39, 30.47], [3.99, 4.54, 28.93], [-1.58, 5.57, 44.41], [0.37, 6.69, 42.91], [2.09, 1.09, 41.43], [-1.62, 5.6, 38.18], [0.32, 6.72, 36.69], [2.05, 1.11, 35.2], [-1.68, 5.64, 31.94], [3.87, 0.02, 30.43], [2.0, 1.14, 28.92], [0.22, 2.2, 44.41], [2.16, 3.32, 42.91], [0.29, 4.45, 41.43], [0.18, 2.23, 38.18], [2.12, 3.36, 36.69], [0.25, 4.48, 35.2], [0.14, 2.25, 31.96], [2.06, 3.39, 30.45], [0.16, 4.47, 29.0]], "largest_force_eV_per_A": 0.048}, "notes_on_the_results": {"warnings": ["ZrMo₂O₈'s bare levels, and so the dipole, are those of its partly filled plane, and may be far from a real surface's. So may the line-up, where the crystals hardly bond."]}, "run_times": ["structure search with the learned potential PET-MAD and D3 (113 atoms): 340 s on 16 vCPUs (AMD EPYC).", "r²SCAN+rVV10 potentials and edges of a bulk crystal in our DFT code, 2 runs (3 to 22 atoms): 4 to 9 s each on 16 vCPUs (AMD EPYC).", "HSE06 band edges of a bulk crystal in our DFT code (22 atoms): 20 s on 60 vCPUs (AMD EPYC).", "HSE06 band edges of a bulk crystal in our DFT code (3 atoms): 5 s on 16 vCPUs (AMD EPYC).", "r²SCAN+rVV10 relaxation of a slab in our DFT code, 3 runs (36 to 113 atoms): 28 to 665 s each on 16 vCPUs (AMD EPYC, Intel Xeon).", "r²SCAN+rVV10 single point of a slab in our DFT code, 3 runs (36 to 113 atoms): 40 to 212 s each on 16 vCPUs (Intel Xeon)."]}